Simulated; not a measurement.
{"series": "Light impurities in CoAl, at Al vacancies", "what_changes": "the guest", "about": "These values are gathered from the members' own records, and the series may have further members that aren't given here. A pair of members is compared in the methods that have both. The methods disagree on it if two put it in opposite orders, each by more than any stated margin, and it's otherwise too close to tell if one is within that margin. Signs are counted likewise. A percentage is null where the mean size is within the margin. Agreement between methods doesn't show that they're right.", "quantities": [{"quantity": "the static solution energy from the guest's element, with the removed atom going to its own pure element, in eV", "methods_and_checks": ["Calculated in VASP, in an ideal crystal, at r²SCAN's structures, which began from learned potentials' searches. The other methods are single points. We found no sound measurement for this sort of guest and host, so these values are unchecked."], "members": [{"member": "He", "note": "The guest's element is taken as He gas. Its own record lists a doubt.", "r²SCAN": 5.29, "r²SCAN+rVV10": 5.34, "PBEsol": 5.14, "RPBE": 4.88}, {"member": "B", "note": "The guest's element is taken as α-rhombohedral B. Its own record lists a doubt.", "r²SCAN": 2.25, "r²SCAN+rVV10": 2.22, "PBEsol": 1.92, "RPBE": 2.04}, {"member": "C", "note": "The guest's element is taken as diamond, which is not its standard state. Its own record lists a doubt.", "r²SCAN": 4.7, "r²SCAN+rVV10": 4.74, "PBEsol": 4.19, "RPBE": 4.03}, {"member": "O", "note": "The guest's element is taken as O₂ gas. That vacancy isn't a plain one: with the guest a host atom takes another element's site. Its own record lists a doubt.", "r²SCAN": 1.48, "r²SCAN+rVV10": 1.4, "PBEsol": 1.08, "RPBE": 1.39}, {"member": "F", "note": "The guest's element is taken as F₂ gas. That vacancy isn't a plain one: with the guest a host atom takes another element's site. Its own record lists a doubt.", "r²SCAN": 2.1, "r²SCAN+rVV10": 2.05, "PBEsol": 1.75, "RPBE": 1.9}, {"member": "P", "note": "The guest's element is taken as P₂ gas, which is not its standard state. Its own record lists a doubt.", "r²SCAN": 0.14, "r²SCAN+rVV10": -0.08, "PBEsol": -0.63, "RPBE": 0.25}, {"member": "S", "note": "The guest's element is taken as S₂ gas, which is not its standard state. Its own record lists a doubt.", "r²SCAN": 2.75, "r²SCAN+rVV10": 2.52, "PBEsol": 1.61, "RPBE": 2.51}, {"member": "Cl", "note": "The guest's element is taken as Cl₂ gas. Its own record lists a doubt.", "r²SCAN": 5.45, "r²SCAN+rVV10": 5.28, "PBEsol": 4.53, "RPBE": 5.04}, {"member": "Ar", "note": "The guest's element is taken as Ar gas. Its own record lists a doubt.", "r²SCAN": 10.31, "r²SCAN+rVV10": 10.16, "PBEsol": 9.23, "RPBE": 9.6}, {"member": "Br", "note": "The guest's element is taken as Br₂ gas, which is not its standard state. Its own record lists a doubt.", "r²SCAN": 6.18, "r²SCAN+rVV10": 5.96, "PBEsol": 4.89, "RPBE": 5.52}, {"member": "I", "note": "The guest's element is taken as I₂ gas, which is not its standard state. Its own record lists a doubt.", "r²SCAN": 6.47, "r²SCAN+rVV10": 6.19, "PBEsol": 5.09, "RPBE": 5.95}], "agreement": {"margin": 0.03, "all methods": {"on_each_member's_sign": {"agree": 10, "disagree": 1}, "on_each_pair's_order": {"agree": 50, "disagree": 5}}, "r²SCAN+rVV10 against r²SCAN": {"on_each_member's_sign": {"agree": 10, "disagree": 1}, "on_each_pair's_order": {"agree": 54, "disagree": 1}, "mean_difference": -0.122, "mean_absolute_difference_as_percent_of_the_mean_size": 3.2, "mean_absolute_difference_in_changes_between_members_as_percent_of_their_mean_size": 4.1}, "PBEsol against r²SCAN": {"on_each_member's_sign": {"agree": 10, "disagree": 1}, "on_each_pair's_order": {"agree": 50, "disagree": 5}, "mean_difference": -0.756, "mean_absolute_difference_as_percent_of_the_mean_size": 17.7, "mean_absolute_difference_in_changes_between_members_as_percent_of_their_mean_size": 15.4}, "RPBE against r²SCAN": {"on_each_member's_sign": {"agree": 11, "disagree": 0}, "on_each_pair's_order": {"agree": 55, "disagree": 0}, "mean_difference": -0.365, "mean_absolute_difference_as_percent_of_the_mean_size": 9.0, "mean_absolute_difference_in_changes_between_members_as_percent_of_their_mean_size": 9.3}}}, {"quantity": "the static binding energy of an interstitial guest to the vacancy, positive where they attract, in eV", "methods_and_checks": ["Calculated in VASP, in an ideal crystal, at r²SCAN's structures, which began from learned potentials' searches. The other methods are single points. We found no sound measurement for this sort of guest and host, so these values are unchecked."], "members": [{"member": "He", "note": "Its own record lists a doubt.", "r²SCAN": 3.84, "r²SCAN+rVV10": 3.86, "PBEsol": 3.41, "RPBE": 3.56}, {"member": "B", "note": "Its own record lists a doubt.", "r²SCAN": 4.44, "r²SCAN+rVV10": 4.59, "PBEsol": 4.49, "RPBE": 3.77}, {"member": "C", "note": "Its own record lists a doubt.", "r²SCAN": 2.31, "r²SCAN+rVV10": 2.38, "PBEsol": 2.49, "RPBE": 2.08}, {"member": "O", "note": "That vacancy isn't a plain one: with the guest a host atom takes another element's site. Its own record lists a doubt.", "r²SCAN": 1.91, "r²SCAN+rVV10": 1.96, "PBEsol": 2.02, "RPBE": 1.8}, {"member": "F", "note": "That vacancy isn't a plain one: with the guest a host atom takes another element's site. Its own record lists a doubt.", "r²SCAN": 2.58, "r²SCAN+rVV10": 2.65, "PBEsol": 2.73, "RPBE": 2.44}, {"member": "P", "note": "Its own record lists a doubt.", "r²SCAN": 8.46, "r²SCAN+rVV10": 8.65, "PBEsol": 8.15, "RPBE": 7.1}, {"member": "S", "note": "Its own record lists a doubt.", "r²SCAN": 5.9, "r²SCAN+rVV10": 6.07, "PBEsol": 5.9, "RPBE": 4.96}, {"member": "Cl", "note": "Its own record lists a doubt.", "r²SCAN": 5.49, "r²SCAN+rVV10": 5.61, "PBEsol": 5.38, "RPBE": 4.8}, {"member": "Ar", "note": "Its own record lists a doubt.", "r²SCAN": 7.04, "r²SCAN+rVV10": 7.14, "PBEsol": 6.7, "RPBE": 6.42}, {"member": "Br", "note": "Its own record lists a doubt.", "r²SCAN": 7.58, "r²SCAN+rVV10": 7.75, "PBEsol": 7.53, "RPBE": 6.76}, {"member": "I", "note": "Its own record lists a doubt.", "r²SCAN": 10.4, "r²SCAN+rVV10": 10.58, "PBEsol": 9.76, "RPBE": 8.87}], "agreement": {"margin": 0.03, "all methods": {"on_each_member's_sign": {"agree": 11, "disagree": 0}, "on_each_pair's_order": {"agree": 55, "disagree": 0}}, "r²SCAN+rVV10 against r²SCAN": {"on_each_member's_sign": {"agree": 11, "disagree": 0}, "on_each_pair's_order": {"agree": 55, "disagree": 0}, "mean_difference": 0.117, "mean_absolute_difference_as_percent_of_the_mean_size": 2.2, "mean_absolute_difference_in_changes_between_members_as_percent_of_their_mean_size": 2.1}, "PBEsol against r²SCAN": {"on_each_member's_sign": {"agree": 11, "disagree": 0}, "on_each_pair's_order": {"agree": 55, "disagree": 0}, "mean_difference": -0.126, "mean_absolute_difference_as_percent_of_the_mean_size": 4.0, "mean_absolute_difference_in_changes_between_members_as_percent_of_their_mean_size": 9.6}, "RPBE against r²SCAN": {"on_each_member's_sign": {"agree": 11, "disagree": 0}, "on_each_pair's_order": {"agree": 55, "disagree": 0}, "mean_difference": -0.672, "mean_absolute_difference_as_percent_of_the_mean_size": 12.3, "mean_absolute_difference_in_changes_between_members_as_percent_of_their_mean_size": 17.0}}}]}